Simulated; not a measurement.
{"series": "The cleavage of hcp crystals on (0 0 0 1), with Si on their sites, 1 in 4 cells", "what_changes": "the crystal", "about": "These values are gathered from the members' own records, and the series may have further members that aren't given here. A pair of members is compared in the methods that have both. The methods disagree on it if two put it in opposite orders, each by more than any stated margin, and it's otherwise too close to tell if one is within that margin. Signs are counted likewise. A percentage is null where the mean size is within the margin. Agreement between methods doesn't show that they're right.", "quantities": [{"quantity": "the change in the relaxed work of separation, in eV for each guest", "methods_and_checks": [{"for": ["Co"], "about": "The work of separation is the energy to part the crystal at a cut, per unit area, and so is the sum of the two new faces' energies. The rigid one moves the two sides apart with no atom relaxed, and the traction is its slope with the opening. The relaxed work's change for each guest is the guest's energy on the new face less that in the crystal, which is the segregation energy in Rice and Wang's theory of embrittlement. A negative one weakens the crystal. The number of guests is fixed, as in a fast fracture, and every cell is neutral. PBEsol relaxed a member in VASP 6.6.1 (a patched build), and any other functional is a single point on its structures, strained to its own lattice but for HSE06 and r²SCAN+rVV10. On the cases calculated so far, the main method missed its check against published measurements, most of them taken from abstracts or at second hand: against solutes' measured enthalpies of segregation to elements' surfaces, the sign was right in 63 of 69. The size was off by 85% (0.33 eV) at the median of 30, and typically 1.7 times the measured one, and the order was right in 87% of the pairs whose measurements differ by over 30%."}, {"for": ["Ru"], "about": "The work of separation is the energy to part the crystal at a cut, per unit area, and so is the sum of the two new faces' energies. The rigid one moves the two sides apart with no atom relaxed, and the traction is its slope with the opening. The relaxed work's change for each guest is the guest's energy on the new face less that in the crystal, which is the segregation energy in Rice and Wang's theory of embrittlement. A negative one weakens the crystal. The number of guests is fixed, as in a fast fracture, and every cell is neutral. r²SCAN relaxed a member in VASP 6.6.1 (a patched build), and any other functional is a single point on its structures, strained to its own lattice but for HSE06 and r²SCAN+rVV10. On the cases calculated so far, the main method missed its check against published measurements, most of them taken from abstracts or at second hand: against solutes' measured enthalpies of segregation to elements' surfaces, the sign was right in 63 of 69. The size was off by 85% (0.33 eV) at the median of 30, and typically 1.7 times the measured one, and the order was right in 87% of the pairs whose measurements differ by over 30%."}], "members": [{"member": "Co", "PBEsol": -0.49, "r2SCAN": -0.58, "RPBE": -0.49, "r2SCAN+rVV10": -0.61}, {"member": "Ru", "note": "From either of two starts, a single point for PBEsol's value kept under half the moments of the state that it repeats, so it may be another magnetic state's. From either of two starts, a single point for RPBE's value kept under half the moments of the state that it repeats, so it may be another magnetic state's. r²SCAN gave the host's atoms at the faces moments of up to 0.58 μB, though the crystal isn't a magnet. It tends to overstate metals' magnetism.", "r2SCAN": -1.0, "PBEsol": -1.03, "RPBE": -0.91, "r2SCAN+rVV10": -1.04}], "agreement": {"margin": 0.03, "all methods": {"on_each_member's_sign": {"agree": 2, "disagree": 0}, "on_each_pair's_order": {"agree": 1, "disagree": 0}}, "r2SCAN against PBEsol": {"on_each_member's_sign": {"agree": 2, "disagree": 0}, "on_each_pair's_order": {"agree": 1, "disagree": 0}, "mean_difference": -0.03, "mean_absolute_difference_as_percent_of_the_mean_size": 7.9, "mean_absolute_difference_in_changes_between_members_as_percent_of_their_mean_size": 22.2}, "RPBE against PBEsol": {"on_each_member's_sign": {"agree": 2, "disagree": 0}, "on_each_pair's_order": {"agree": 1, "disagree": 0}, "mean_difference": 0.06, "mean_absolute_difference_as_percent_of_the_mean_size": 7.9, "mean_absolute_difference_in_changes_between_members_as_percent_of_their_mean_size": 22.2}, "r2SCAN+rVV10 against PBEsol": {"on_each_member's_sign": {"agree": 2, "disagree": 0}, "on_each_pair's_order": {"agree": 1, "disagree": 0}, "mean_difference": -0.065, "mean_absolute_difference_as_percent_of_the_mean_size": 8.6, "mean_absolute_difference_in_changes_between_members_as_percent_of_their_mean_size": 20.4}}}, {"quantity": "the change in the peak of the rigid traction, in per cent", "methods_and_checks": [{"for": ["Co"], "about": "The work of separation is the energy to part the crystal at a cut, per unit area, and so is the sum of the two new faces' energies. The rigid one moves the two sides apart with no atom relaxed, and the traction is its slope with the opening. The relaxed work's change for each guest is the guest's energy on the new face less that in the crystal, which is the segregation energy in Rice and Wang's theory of embrittlement. A negative one weakens the crystal. The number of guests is fixed, as in a fast fracture, and every cell is neutral. PBEsol relaxed a member in VASP 6.6.1 (a patched build), and any other functional is a single point on its structures, strained to its own lattice but for HSE06 and r²SCAN+rVV10. On the cases calculated so far, the main method missed its check against published measurements, most of them taken from abstracts or at second hand: against solutes' measured enthalpies of segregation to elements' surfaces, the sign was right in 63 of 69. The size was off by 85% (0.33 eV) at the median of 30, and typically 1.7 times the measured one, and the order was right in 87% of the pairs whose measurements differ by over 30%."}, {"for": ["Ru"], "about": "The work of separation is the energy to part the crystal at a cut, per unit area, and so is the sum of the two new faces' energies. The rigid one moves the two sides apart with no atom relaxed, and the traction is its slope with the opening. The relaxed work's change for each guest is the guest's energy on the new face less that in the crystal, which is the segregation energy in Rice and Wang's theory of embrittlement. A negative one weakens the crystal. The number of guests is fixed, as in a fast fracture, and every cell is neutral. r²SCAN relaxed a member in VASP 6.6.1 (a patched build), and any other functional is a single point on its structures, strained to its own lattice but for HSE06 and r²SCAN+rVV10. On the cases calculated so far, the main method missed its check against published measurements, most of them taken from abstracts or at second hand: against solutes' measured enthalpies of segregation to elements' surfaces, the sign was right in 63 of 69. The size was off by 85% (0.33 eV) at the median of 30, and typically 1.7 times the measured one, and the order was right in 87% of the pairs whose measurements differ by over 30%."}], "members": [{"member": "Co", "PBEsol": -4.9, "r2SCAN": -9.9, "RPBE": -5.7, "r2SCAN+rVV10": -9.8}, {"member": "Ru", "note": "From either of two starts, a single point for PBEsol's value kept under half the moments of the state that it repeats, so it may be another magnetic state's. From either of two starts, a single point for RPBE's value kept under half the moments of the state that it repeats, so it may be another magnetic state's. r²SCAN gave the host's atoms at the faces moments of up to 0.58 μB, though the crystal isn't a magnet. It tends to overstate metals' magnetism.", "r2SCAN": -7.9, "PBEsol": -8.9, "RPBE": -8.4, "r2SCAN+rVV10": -7.9}], "agreement": {"margin": 1.0, "all methods": {"on_each_member's_sign": {"agree": 2, "disagree": 0}, "on_each_pair's_order": {"agree": 0, "disagree": 1}}, "r2SCAN against PBEsol": {"on_each_member's_sign": {"agree": 2, "disagree": 0}, "on_each_pair's_order": {"agree": 0, "disagree": 1}, "mean_difference": -2.0, "mean_absolute_difference_as_percent_of_the_mean_size": 43.5, "mean_absolute_difference_in_changes_between_members_as_percent_of_their_mean_size": 150.0}, "RPBE against PBEsol": {"on_each_member's_sign": {"agree": 2, "disagree": 0}, "on_each_pair's_order": {"agree": 1, "disagree": 0}, "mean_difference": -0.15, "mean_absolute_difference_as_percent_of_the_mean_size": 9.4, "mean_absolute_difference_in_changes_between_members_as_percent_of_their_mean_size": 32.5}, "r2SCAN+rVV10 against PBEsol": {"on_each_member's_sign": {"agree": 2, "disagree": 0}, "on_each_pair's_order": {"agree": 0, "disagree": 1}, "mean_difference": -1.95, "mean_absolute_difference_as_percent_of_the_mean_size": 42.8, "mean_absolute_difference_in_changes_between_members_as_percent_of_their_mean_size": 147.5}}}]}